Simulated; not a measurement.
{"series": "Paramagnetic pairs with Y on a site of Zr in monoclinic ZrO₂, at the charge -1", "what_changes": "its partner (a small v is a vacancy)", "about": "These values are gathered from the members' own records, and the series may have further members that aren't given here. A pair of members is compared in the methods that have both. The methods disagree on it if two put it in opposite orders, each by more than any stated margin, and it's otherwise too close to tell if one is within that margin. Signs are counted likewise. A percentage is null where the mean size is within the margin. Agreement between methods doesn't show that they're right.", "quantities": [{"quantity": "the principal hyperfine coupling of ¹⁷O, for the shell and along the axis where it's largest in HSE06, in MHz", "methods_and_checks": ["These are calculated by DFT in VASP, in HSE06, a dielectric-dependent PBE0, r²SCAN and PBEsol, all at HSE06's static structure, with no spin–orbit coupling. Even in the hybrids, a small isotropic part can be off by tens of per cent or more for that reason, as each record's tests on radicals show. Each cell has one k-point. For the same spin density a coupling goes as 1/S. Against measured couplings, HSE06's median error in size was 7% for nuclei other than transition-metal guests' own, which passed our check, and 39% for those, which missed it: d³ and d⁵ ions were too small, and the d⁷ and d⁸ ions of Co, Ni and Cu too large."], "members": [{"member": "Al_Zr, S = 1/2", "note": "a small coupling of Zr is rough; never the lowest charge", "HSE06": -235.0, "DD-PBE0": -227.0, "r²SCAN": -252.0, "PBEsol": -185.0}, {"member": "Cl_O, S = 1/2", "note": "on site 2 of O's 2 kinds (3 Zr at a mean 2.09 Å in the crystal); a small coupling of Zr is rough; the PAW file's error in its metal's a is large", "HSE06": -10.6, "DD-PBE0": -10.6, "r²SCAN": -14.3, "PBEsol": -8.26}, {"member": "F_O, S = 1/2", "note": "on site 2 of O's 2 kinds (3 Zr at a mean 2.09 Å in the crystal); a small coupling of Zr is rough; the PAW file's error in its metal's a is large", "HSE06": -13.0, "DD-PBE0": -12.8, "r²SCAN": -16.6, "PBEsol": -9.62}, {"member": "Ga_Zr, S = 1/2", "note": "a small coupling of Zr is rough; never the lowest charge", "HSE06": -223.0, "DD-PBE0": -215.0, "r²SCAN": -238.0, "PBEsol": -177.0}, {"member": "H_i, S = 1/2", "note": "a small coupling of Zr is rough; the PAW file's error in its metal's a is large; never the lowest charge", "HSE06": -12.1, "DD-PBE0": -12.0, "r²SCAN": -15.8, "PBEsol": -9.17}, {"member": "La_Zr, S = 1/2", "note": "a small coupling of Zr is rough; never the lowest charge", "HSE06": -230.0, "DD-PBE0": -222.0, "r²SCAN": -244.0, "PBEsol": -177.0}, {"member": "N_O, S = 1/2", "note": "on site 1 of O's 2 kinds (4 Zr at a mean 2.21 Å in the crystal); a small coupling of Zr is rough; never the lowest charge", "HSE06": -22.9, "DD-PBE0": -23.1, "r²SCAN": -26.5, "PBEsol": -25.5}, {"member": "Nb_Zr, S = 1/2", "note": "a small coupling of Zr is rough; the PAW file's error in its metal's a is large", "HSE06": 8.42, "DD-PBE0": 8.25, "r²SCAN": 4.87, "PBEsol": 8.05}, {"member": "Sc_Zr, S = 1/2", "note": "a small coupling of Zr is rough; never the lowest charge", "HSE06": -291.0, "DD-PBE0": -282.0, "r²SCAN": -307.0, "PBEsol": -180.0}, {"member": "Ta_Zr, S = 1/2", "note": "a small coupling of Zr is rough; the PAW file's error in its metal's a is large", "HSE06": 8.4, "DD-PBE0": 8.05, "r²SCAN": 4.81, "PBEsol": 7.02}, {"member": "Y_Zr, S = 1/2", "note": "a small coupling of Zr is rough; never the lowest charge", "HSE06": -288.0, "DD-PBE0": -278.0, "r²SCAN": -298.0, "PBEsol": -174.0}], "agreement": {"margin": 1.0, "all methods": {"on_each_member's_sign": {"agree": 11, "disagree": 0}, "on_each_pair's_order": {"agree": 47, "disagree": 4, "too_close_to_tell": 4}}, "DD-PBE0 against HSE06": {"on_each_member's_sign": {"agree": 11, "disagree": 0}, "on_each_pair's_order": {"agree": 53, "disagree": 0, "too_close_to_tell": 2}, "mean_difference": 3.87, "mean_absolute_difference_as_percent_of_the_mean_size": 3.3, "mean_absolute_difference_in_changes_between_members_as_percent_of_their_mean_size": 3.4}, "r²SCAN against HSE06": {"on_each_member's_sign": {"agree": 11, "disagree": 0}, "on_each_pair's_order": {"agree": 53, "disagree": 0, "too_close_to_tell": 2}, "mean_difference": -8.52, "mean_absolute_difference_as_percent_of_the_mean_size": 7.0, "mean_absolute_difference_in_changes_between_members_as_percent_of_their_mean_size": 4.5}, "PBEsol against HSE06": {"on_each_member's_sign": {"agree": 11, "disagree": 0}, "on_each_pair's_order": {"agree": 47, "disagree": 4, "too_close_to_tell": 4}, "mean_difference": 34.4, "mean_absolute_difference_as_percent_of_the_mean_size": 28.8, "mean_absolute_difference_in_changes_between_members_as_percent_of_their_mean_size": 33.3}}}, {"quantity": "the principal hyperfine coupling of ⁹¹Zr, for the shell and along the axis where it's largest in HSE06, in MHz", "methods_and_checks": ["These are calculated by DFT in VASP, in HSE06, a dielectric-dependent PBE0, r²SCAN and PBEsol, all at HSE06's static structure, with no spin–orbit coupling. Even in the hybrids, a small isotropic part can be off by tens of per cent or more for that reason, as each record's tests on radicals show. Each cell has one k-point. For the same spin density a coupling goes as 1/S. Against measured couplings, HSE06's median error in size was 7% for nuclei other than transition-metal guests' own, which passed our check, and 39% for those, which missed it: d³ and d⁵ ions were too small, and the d⁷ and d⁸ ions of Co, Ni and Cu too large."], "members": [{"member": "Al_Zr, S = 1/2", "note": "a small coupling of Zr is rough; never the lowest charge", "HSE06": 14.8, "DD-PBE0": 13.2, "r²SCAN": 12.1, "PBEsol": 9.47}, {"member": "Cl_O, S = 1/2", "note": "on site 2 of O's 2 kinds (3 Zr at a mean 2.09 Å in the crystal); a small coupling of Zr is rough; the PAW file's error in its metal's a is large", "HSE06": 81.0, "DD-PBE0": 88.0, "r²SCAN": 64.6, "PBEsol": 49.9}, {"member": "F_O, S = 1/2", "note": "on site 2 of O's 2 kinds (3 Zr at a mean 2.09 Å in the crystal); a small coupling of Zr is rough; the PAW file's error in its metal's a is large", "HSE06": 65.4, "DD-PBE0": 77.0, "r²SCAN": 58.1, "PBEsol": 45.4}, {"member": "Ga_Zr, S = 1/2", "note": "a small coupling of Zr is rough; never the lowest charge", "HSE06": 15.3, "DD-PBE0": 14.1, "r²SCAN": 12.7, "PBEsol": 11.4}, {"member": "H_i, S = 1/2", "note": "a small coupling of Zr is rough; the PAW file's error in its metal's a is large; never the lowest charge", "HSE06": 82.7, "DD-PBE0": 77.2, "r²SCAN": 62.7, "PBEsol": 49.4}, {"member": "La_Zr, S = 1/2", "note": "a small coupling of Zr is rough; never the lowest charge", "HSE06": 17.7, "DD-PBE0": 16.6, "r²SCAN": 14.3, "PBEsol": 12.0}, {"member": "N_O, S = 1/2", "note": "on site 1 of O's 2 kinds (4 Zr at a mean 2.21 Å in the crystal); a small coupling of Zr is rough; never the lowest charge", "HSE06": 12.0, "DD-PBE0": 11.4, "r²SCAN": 13.1, "PBEsol": 9.95}, {"member": "Nb_Zr, S = 1/2", "note": "a small coupling of Zr is rough; the PAW file's error in its metal's a is large", "HSE06": -12.0, "DD-PBE0": -12.2, "r²SCAN": -10.4, "PBEsol": -14.0}, {"member": "Sc_Zr, S = 1/2", "note": "a small coupling of Zr is rough; never the lowest charge", "HSE06": 12.1, "DD-PBE0": 11.2, "r²SCAN": 11.1, "PBEsol": 8.37}, {"member": "Ta_Zr, S = 1/2", "note": "a small coupling of Zr is rough; the PAW file's error in its metal's a is large", "HSE06": -12.9, "DD-PBE0": -13.2, "r²SCAN": -11.0, "PBEsol": -15.1}, {"member": "Y_Zr, S = 1/2", "note": "a small coupling of Zr is rough; never the lowest charge", "HSE06": 13.6, "DD-PBE0": 12.7, "r²SCAN": 12.3, "PBEsol": 8.88}], "agreement": {"margin": 1.0, "all methods": {"on_each_member's_sign": {"agree": 11, "disagree": 0}, "on_each_pair's_order": {"agree": 42, "disagree": 2, "too_close_to_tell": 11}}, "DD-PBE0 against HSE06": {"on_each_member's_sign": {"agree": 11, "disagree": 0}, "on_each_pair's_order": {"agree": 49, "disagree": 1, "too_close_to_tell": 5}, "mean_difference": 0.573, "mean_absolute_difference_as_percent_of_the_mean_size": 9.1, "mean_absolute_difference_in_changes_between_members_as_percent_of_their_mean_size": 12.2}, "r²SCAN against HSE06": {"on_each_member's_sign": {"agree": 11, "disagree": 0}, "on_each_pair's_order": {"agree": 45, "disagree": 1, "too_close_to_tell": 9}, "mean_difference": -4.55, "mean_absolute_difference_as_percent_of_the_mean_size": 17.5, "mean_absolute_difference_in_changes_between_members_as_percent_of_their_mean_size": 20.8}, "PBEsol against HSE06": {"on_each_member's_sign": {"agree": 11, "disagree": 0}, "on_each_pair's_order": {"agree": 46, "disagree": 1, "too_close_to_tell": 8}, "mean_difference": -10.4, "mean_absolute_difference_as_percent_of_the_mean_size": 33.6, "mean_absolute_difference_in_changes_between_members_as_percent_of_their_mean_size": 32.4}}}]}